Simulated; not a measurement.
{"formula": "HfTaIr6", "space_group": "P4/mmm", "property": "Bader charges", "method": {"name": "r²SCAN, with Bader's analysis of the density", "program": "our DFT code", "known_error": "In our tests on over 100 crystals, our DFT code's and VASP's mean charges of an element differed by 0.01 e in the median, and by about 0.3 e at most, in perchlorates, where our DFT code's match a calculation with all the electrons."}, "notes": ["A Bader charge is not an oxidation state: in a salt it's usually smaller, and in an alloy it also counts how the atoms share the space.", "Our own script averages the atoms' charges, and gives any maximum of the density on a bond between two like atoms of a non-metal or metalloid to those atoms.", "Electrons between the atoms, as in an electride, count as an atom's unless the density has a maximum there.", "The values leave out spin–orbit coupling."], "values": {"mean_charges_e": {"Hf": 1.9, "Ta": 1.8, "Ir": -0.62}, "mean_basin_volumes_Å3": {"Hf": 10.8, "Ta": 11.1, "Ir": 16.4}}, "structure": {"cell": {"a": 5.546, "c": 3.915}, "sites": [["Hf", "1a", 0, 0, 0], ["Ta", "1c", 0.5, 0.5, 0], ["Ir", "2f", 0, 0.5, 0], ["Ir", "4k", 0.2544, 0.2544, 0.5]], "relaxed_in": "r²SCAN", "starting_structure": "a guess, made by putting other elements into another crystal's structure, and relaxing or resizing it with learned potentials"}, "ground_state": {"method": "r²SCAN", "program": "our DFT code", "energy_above_hull_meV_per_atom": 0, "magnetic_order": "none"}, "run_times": {"this_property": ["Our DFT code, r²SCAN single point with Bader charges (8 atoms, 784 k-points): 34 s on 4 vCPUs (AMD EPYC)."]}}